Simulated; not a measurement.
{"formula": "CaCr6Ge6", "space_group": "Amm2", "property": "altermagnetism and spin splitting", "method": {"name": "r²SCAN", "program": "dft", "known_error": "Its classing of a given order agreed with a second analysis for all 137 antiferromagnets in our tests, so it is as sure as the calculated order and structure."}, "notes": ["The remaining notes are on the crystal's structure and ground state.", "r²SCAN can give a metal moments that are too large, or that the real one lacks, and can choose the wrong order.", "r²SCAN's large moments on Cr made several metals' volumes over 5% too large in our tests."], "caution": "The crystal's structure or ground state is in some doubt; see the notes after the results.", "structure": {"cell": {"a": 8.266, "b": 9.478, "c": 5.316}, "sites": [["Ca", "2a", 0, 0, 0], ["Cr", "4c", 0.2542, 0, 0.4794], ["Cr", "8f", 0.2513, 0.2434, 0.2604], ["Ge", "4c", 0.3471, 0, 0.9808], ["Ge", "4d", 0, 0.164, 0.5059], ["Ge", "4e", 0.5, 0.1678, 0.515]], "relaxed_in": "r²SCAN", "starting_structure": "a guess, made by putting other elements into a structure that a learned potential had relaxed, and scaling its cell"}, "values": {"is_altermagnet": false, "largest_spin_moment_within_a_sphere_μB": 2.95}, "ground_state": {"method": "r²SCAN", "program": "dft", "energy_above_hull_meV_per_atom": 0, "magnetic_order": "antiferromagnetic"}, "notes_on_the_results": {"notes": ["In the calculated order, spins are opposed in all of the Cr1–Cr2 pairs at 2.58 Å and in all of the Cr2–Cr2 pairs at 2.66 Å. An element's sites are numbered as they come in the structure. The real crystal's pattern can be another.", "It isn't an altermagnet, since a translation takes one spin's atoms to the other's, which makes the two spins' bands the same at every k-point. None of the orders that were searched is one.", "The remaining notes are on the crystal's structure and ground state.", "The crystal's relaxation began in space group P6/mmm with 13 atoms in the primitive cell, and didn't keep that symmetry.", "A non-collinear magnetic order, of which none was calculated, is likely to be lower."]}}